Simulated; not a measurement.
{"property": "how strain changes a point defect's energies", "host": "4H-SiC", "formula": "SiC", "defect": "vanadium on a site of Si", "symbol": "V_Si", "method": "Plane-wave PAW DFT, in a supercell of 400 sites with one k-point at Γ, Gaussian smearing of 0.01 eV and no symmetry, at 0 K and without vibrations, dispersion or spin–orbit coupling. Each charge starts from its own lowest site, structure and spin, which a search of many sites, rebonded shapes and random moves had found in r²SCAN and HSE06, without strain and with an older build. HSE06 relaxed the atoms to 0.005 eV/Å without strain, and to 0.01 at each strain of the series. DD-r²SCAN and r²SCAN each moved the atoms again, without strain. Each method has its own lattice and elastic constants, and its cutoff's middle is 390 eV in HSE06, 450 eV in DD-r²SCAN and 450 eV in r²SCAN. DD-r²SCAN is a dielectric-dependent global hybrid on r²SCAN, whose 15.1% of exact exchange is the inverse of r²SCAN's optical permittivity. G₀W₀ gives only the slope of the host's gap, on r²SCAN's orbitals and lattice and among 6×6×2 k-points. Each relaxed cell was searched for lower electronic states, with an open shell's net spin held. A strained one starts from the unstrained structure and magnetic order, so another form may come lower under strain. Dipoles come from the stress less the perfect supercell's, averaged over the defect's own symmetry. Charged formation energies have Kumagai and Oba's correction, with r²SCAN's static permittivity and its slope in the strain. Their dipoles take the band edge's own slope, in place of the program's estimated offset.", "known_error": "Against measurements, and as a share of their mean size, HSE06 missed the volumes of 12 dopants in Si, Ge, GaAs and diamond by 20% on average, the pressure shifts of 16 levels in Si, Ge, GaAs and InP by 19%, and the traceless dipoles of 6 defects in Si and diamond by 26%, with every clear sign right. Most of those levels' shifts are largely the band's own. No other host was checked, and so no oxide or nitride.", "definitions": "Strain and stress are positive in tension. The conventional cell's a lies along x and its b in the plane of x and y, and tensors are listed as xx, yy, zz, yz, xz and xy. The elastic dipole is minus the formation energy's slope in the strain, with the atoms' chemical potentials fixed. The relaxation volume is that energy's slope in the pressure, where 1 Å³ is 6.24 meV/GPa. It's the crystal's change of volume at a fixed number of sites. An atom's listed neighbours are only its nearest, and may leave out bonds that are over about a tenth longer. A charged defect's values depend on where its electrons go, and have the Fermi level tied to the valence band's top unless they name the conduction band. Where a strain splits either edge, dipoles and slopes take its mean, while the series takes the highest valence state and the lowest conduction one. Under biaxial strain the crystal is a film on the named plane with a free face, and under uniaxial stress a bar along the named direction with free sides, both by linear elasticity. Slopes are for the printed orientation under each equivalent plane or direction. The series takes at each sign the one that lowers the energy most, as if the defect could turn. Each charge is oriented and turned by itself, so the difference of two charges' printed slopes needn't be a level's. The values hold only for the printed form and its copies under the host's symmetry. Any form on an unlike site or along an unlike bond (basal instead of along c, or the reverse) wasn't strained, though it can lie close in energy and have slopes of the other sign.", "notes": ["The series has no value for the charge 0 at any strain, since its run didn't finish."], "host_crystal": {"space_group": "P6_3mc", "a_b_c_Å": {"HSE06": [3.073, 3.073, 10.056], "DD-r²SCAN": [3.069, 3.069, 10.048], "r²SCAN": [3.078, 3.078, 10.077]}, "volume_per_atom_Å3": {"HSE06": 10.28, "DD-r²SCAN": 10.25, "r²SCAN": 10.33}, "bulk_modulus_GPa": {"HSE06": 233, "DD-r²SCAN": 235, "r²SCAN": 227}, "elastic_constants_in_HSE06_GPa": {"C11": 528, "C12": 115, "C13": 58, "C33": 577, "C44": 171, "C66": 207}, "band_gap_eV": {"HSE06": 3.15, "DD-r²SCAN": 3.51, "r²SCAN": 2.61}, "gap_under_pressure_meV_per_GPa": {"HSE06": 2.4, "DD-r²SCAN": 3.0, "r²SCAN": 2.2, "G₀W₀": 4.4}, "dipole_to_add_per_unit_charge_for_the_conduction_band_in_HSE06_eV": [-2.6, -2.6, 6.7, 0.0, 0.0, 0.0]}, "states": [{"charge": 1, "net_spin_μB": 0, "structure_in_HSE06": {"point_group_within_0.1_Å": "3m", "in_words": "One V has 4 C at 1.90 to 1.91 Å, and lies on a site of Si, which in the perfect crystal has 4 neighbours at a mean 1.89 Å.", "nearest_atoms_Å": ["V 0.00 0.00 0.00", "C 0.00 0.00 1.90", "C -1.56 0.90 -0.63", "C 1.56 0.90 -0.63", "C 0.00 -1.80 -0.63"]}, "Bader_charges_and_volumes_in_HSE06": "V +1.72 e and 8.3 Å³; the perfect host's C -2.87 e and 16.3 Å³; the perfect host's Si +2.87 e and 4.3 Å³", "elastic_dipole_eV": {"HSE06": [4.5, 4.5, -0.7, 0.0, 0.0, 0.0], "DD-r²SCAN": [4.7, 4.7, -0.5, 0.0, 0.0, 0.0], "r²SCAN": [4.9, 4.9, -0.3, 0.0, 0.0, 0.0]}, "relaxation_volume_Å3": {"HSE06": 1.9, "DD-r²SCAN": 2.0, "r²SCAN": 2.2}, "relaxation_volume_with_the_Fermi_level_at_the_conduction_band_Å3": {"HSE06": 2.2, "DD-r²SCAN": 2.5, "r²SCAN": 2.6}, "slopes_of_the_formation_energy": {"meV_per_%_of_biaxial_strain": {"(0 0 1)": {"HSE06": -91, "DD-r²SCAN": -95, "r²SCAN": -100}}, "meV_per_%_of_strain_under_uniaxial_stress": {"[1 0 0], [1 1 0], [0 1 0]": {"HSE06": -36, "DD-r²SCAN": -38, "r²SCAN": -40}}}}, {"charge": 0, "net_spin_μB": 1, "structure_in_HSE06": {"point_group_within_0.04_Å": "m", "in_words": "One V has 4 C at 1.95 to 1.99 Å, and lies on a site of Si, which in the perfect crystal has 4 neighbours at a mean 1.88 Å. The largest moments, in μB, are 0.95 on V.", "nearest_atoms_Å": ["V 0.00 0.00 0.00", "C 0.00 1.86 -0.58", "C -1.60 -0.95 -0.60", "C 1.60 -0.95 -0.60", "C 0.00 0.01 1.99"]}, "Bader_charges_and_volumes_in_HSE06": "V +1.67 e and 8.6 Å³", "elastic_dipole_eV": {"HSE06": [5.3, 7.4, 3.5, 1.0, 0.0, 0.0], "DD-r²SCAN": [5.5, 7.7, 3.6, 1.1, 0.0, 0.0], "r²SCAN": [5.4, 7.4, 3.4, 1.1, 0.0, 0.0]}, "relaxation_volume_Å3": {"HSE06": 3.7, "DD-r²SCAN": 3.8, "r²SCAN": 3.8}, "slopes_of_the_formation_energy": {"meV_per_%_of_biaxial_strain": {"(0 0 1)": {"HSE06": -120, "DD-r²SCAN": -126, "r²SCAN": -122}}, "meV_per_%_of_strain_under_uniaxial_stress": {"[1 0 0]": {"HSE06": -35, "DD-r²SCAN": -37, "r²SCAN": -36}, "[1 1 0], [0 1 0]": {"HSE06": -54, "DD-r²SCAN": -57, "r²SCAN": -55}}}}, {"charge": -1, "net_spin_μB": 2, "structure_in_HSE06": {"point_group_within_0.04_Å": "3m", "in_words": "One V has 4 C at 2.02 to 2.05 Å, and lies on a site of Si, which in the perfect crystal has 4 neighbours at a mean 1.88 Å. The largest moments, in μB, are 1.76 on V.", "nearest_atoms_Å": ["V 0.00 0.00 0.00", "C 0.00 1.92 -0.61", "C -1.67 -0.96 -0.61", "C 1.67 -0.96 -0.61", "C 0.00 0.00 2.05"]}, "Bader_charges_and_volumes_in_HSE06": "V +1.52 e and 9.2 Å³", "elastic_dipole_eV": {"HSE06": [8.8, 8.8, 9.6, 0.0, 0.0, 0.0], "DD-r²SCAN": [9.0, 9.0, 9.8, 0.0, 0.0, 0.0], "r²SCAN": [8.3, 8.3, 9.1, 0.0, 0.0, 0.0]}, "relaxation_volume_Å3": {"HSE06": 6.3, "DD-r²SCAN": 6.3, "r²SCAN": 6.0}, "relaxation_volume_with_the_Fermi_level_at_the_conduction_band_Å3": {"HSE06": 5.9, "DD-r²SCAN": 5.9, "r²SCAN": 5.7}, "slopes_of_the_formation_energy": {"meV_per_%_of_biaxial_strain": {"(0 0 1)": {"HSE06": -157, "DD-r²SCAN": -163, "r²SCAN": -149}}, "meV_per_%_of_strain_under_uniaxial_stress": {"[1 0 0], [1 1 0], [0 1 0]": {"HSE06": -62, "DD-r²SCAN": -65, "r²SCAN": -60}}}}], "levels": [{"transition": "(+1/0)", "notes": ["These charges' lowest forms are different centres, on unlike sites. So this level and its shifts hold only if the defect can move from one to the other."], "above_the_valence_band_eV": {"HSE06": 1.07, "DD-r²SCAN": 1.21, "r²SCAN": 0.96}, "growth_of_its_distance_from_the_valence_band_meV_per_GPa": {"HSE06": 12, "DD-r²SCAN": 11, "r²SCAN": 10}, "growth_of_its_distance_from_the_conduction_band_meV_per_GPa": {"HSE06": -9, "DD-r²SCAN": -8, "r²SCAN": -8}}, {"transition": "(0/-1)", "above_the_valence_band_eV": {"HSE06": 1.98, "DD-r²SCAN": 2.07, "r²SCAN": 1.75}, "growth_of_its_distance_from_the_valence_band_meV_per_GPa": {"HSE06": 16, "DD-r²SCAN": 16, "r²SCAN": 14}, "growth_of_its_distance_from_the_conduction_band_meV_per_GPa": {"HSE06": -13, "DD-r²SCAN": -13, "r²SCAN": -12}}], "agreement_of_the_methods": "Each of the defect's volumes and slopes has 3 methods. Of the 16 that aren't close to zero, they agree on every sign, and their range is a median 8% of the largest size. They agree on the order of the charges' volumes.", "series_in_HSE06": {"hydrostatic_pressure": {"volume_change_%": [-1.5, 0.0, 1.5], "pressure_GPa": [3.6, 0.0, -3.38], "band_gap_eV": [3.154, 3.146, 3.137], "charge_+1": {"change_in_formation_energy_meV": [41, 0, -40], "the_same_at_the_conduction_band_meV": [49, 0, -49], "mean_distance_from_V_to_its_4_nearest_C_Å": [1.899, 1.907, 1.916]}, "charge_0": {"change_in_formation_energy_meV": [null, 0, null], "mean_distance_from_V_to_its_4_nearest_C_Å": [null, 1.965, null]}, "charge_-1": {"change_in_formation_energy_meV": [137, 0, -135], "mean_distance_from_V_to_its_4_nearest_C_Å": [2.016, 2.026, 2.036]}, "(+1/0)_between_different_centres_above_the_valence_band_eV": [null, 1.069, null], "(0/-1)_above_the_valence_band_eV": [null, 1.982, null]}, "biaxial_strain_on_(0 0 1)": {"strain_%": [-2.0, -1.0, 0.0, 1.0, 2.0], "stress_GPa": [-13.71, -6.58, 0.0, 6.06, 11.62], "volume_change_per_unit_strain": 1.8, "band_gap_eV": [2.986, 3.073, 3.146, 3.145, 3.042], "rise_of_the_valence_top_beyond_its_mean_slope_meV": [14, 3, 0, 62, 158], "charge_+1": {"change_in_formation_energy_meV": [178, 90, 0, -34, -40], "the_same_at_the_conduction_band_meV": [18, 18, 0, -34, -144], "mean_distance_from_V_to_its_4_nearest_C_Å": [1.887, 1.897, 1.907, 1.918, 1.928]}, "charge_0": {"change_in_formation_energy_meV": [null, null, 0, null, null], "mean_distance_from_V_to_its_4_nearest_C_Å": [null, null, 1.965, null, null]}, "charge_-1": {"change_in_formation_energy_meV": [284, 150, 0, -221, -479], "mean_distance_from_V_to_its_4_nearest_C_Å": [1.999, 2.012, 2.026, 2.04, 2.054]}, "(+1/0)_between_different_centres_above_the_valence_band_eV": [null, null, 1.069, null, null], "(0/-1)_above_the_valence_band_eV": [null, null, 1.982, null, null]}, "uniaxial_stress_along_[1 0 0]_unless_another_is_named": {"strain_%": [-1.0, 0.0, 1.0], "stress_GPa": [-5.12, 0.0, 4.87], "volume_change_per_unit_strain": 0.71, "band_gap_eV": [3.04, 3.146, 3.068], "rise_of_the_valence_top_beyond_its_mean_slope_meV": [55, 0, 50], "charge_+1": {"change_in_formation_energy_meV": [87, 0, 10], "the_same_at_the_conduction_band_meV": [-19, 0, -68], "mean_distance_from_V_to_its_4_nearest_C_Å": [1.903, 1.907, 1.911]}, "charge_0": {"change_in_formation_energy_meV": [null, 0, null], "mean_distance_from_V_to_its_4_nearest_C_Å": [null, 1.965, null]}, "charge_-1": {"change_in_formation_energy_meV": [4, 0, -114], "mean_distance_from_V_to_its_4_nearest_C_Å": [2.02, 2.026, 2.031]}, "(+1/0)_between_different_centres_above_the_valence_band_eV": [null, 1.069, null], "(0/-1)_above_the_valence_band_eV": [null, 1.982, null]}}, "run_times": ["HSE06 relaxation and search for lower states of the perfect supercell, in the DFT code (400 atoms): 36 s on one H200.", "HSE06 relaxation and search for lower states, in the DFT code, 3 runs (400 atoms): 1,200 to 3,312 s each on 16 vCPUs (AMD EPYC, Intel Xeon 6975P-C).", "HSE06 relaxations and searches for lower states under strain of the perfect supercell, in the DFT code, 3 runs (400 atoms): 63 to 113 s each on one H200.", "HSE06 relaxations and searches for lower states under strain, in the DFT code, 2 runs (400 atoms): 8,036 to 10,907 s each on 16 vCPUs (AMD EPYC, Intel Xeon).", "HSE06 relaxations and searches for lower states under strain of the perfect supercell, in the DFT code (400 atoms): 61 s on one H100.", "DD-r²SCAN relaxation and search for lower states of the perfect supercell, in the DFT code (400 atoms): 45 s on one H100.", "DD-r²SCAN relaxation and search for lower states, in the DFT code, 3 runs (400 atoms): 53 to 67 s each on one H100.", "r²SCAN relaxation and search for lower states of the perfect supercell, in the DFT code (400 atoms): 122 s on 16 vCPUs (AMD EPYC).", "r²SCAN relaxation and search for lower states, in the DFT code, 3 runs (400 atoms): 569 to 1,005 s each on 16 vCPUs (Intel Xeon)."]}